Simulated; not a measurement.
{"formula": "Ra3Co2H12", "space_group": "P-3m1", "property": "Bader charges", "method": {"name": "r²SCAN, with Bader's analysis of the density", "program": "our DFT code", "known_error": "In our tests on over 100 crystals, our DFT code's and VASP's mean charges of an element differed by 0.01 e in the median, and by about 0.3 e at most, in perchlorates, where our DFT code's match a calculation with all the electrons."}, "notes": ["Sites are numbered by element in the order of the structure's list, and are given only where an element's atoms differ by 0.05 e or more.", "A Bader charge is not an oxidation state: in a salt it's usually smaller, and in an alloy it also counts how the atoms share the space.", "Our own script averages the atoms' charges, and gives any maximum of the density on a bond between two like atoms of a non-metal or metalloid to those atoms.", "The values leave out spin–orbit coupling.", "The remaining notes are on the crystal's structure and ground state.", "Nearly all the compounds of Ra from which the hull is built are copies of like elements' compounds, so a missing competing phase is likelier than usual.", "The gap in r²SCAN is typically 20 to 30% too narrow, by our tests."], "structure": {"cell": {"a": 5.491, "c": 8.814}, "sites": [["Ra", "1a", 0, 0, 0], ["Ra", "2d", "1/3", "2/3", 0.3571], ["Co", "2d", "1/3", "2/3", 0.7621], ["H", "6i", 0.1973, 0.8027, 0.6627], ["H", "6i", 0.4616, 0.5384, 0.8667]], "relaxed_in": "r²SCAN", "starting_structure": "a guess, made by putting other elements into another crystal's structure, with its cell estimated from like compounds, by learned potentials and a fit to DFT's volumes"}, "values": {"mean_charges_e": {"Ra": 1.54, "Co": 0.42, "H": -0.45}, "charges_of_unlike_sites_e": {"Ra1": 1.61, "Ra2": 1.5, "H1": -0.48, "H2": -0.42}, "mean_basin_volumes_Å3": {"Ra": 30.7, "Co": 11.4, "H": 9.6}}, "ground_state": {"method": "r²SCAN", "program": "our DFT code", "energy_above_hull_meV_per_atom": 0, "magnetic_order": "none"}, "run_times": {"this_property": ["Our DFT code, r²SCAN single point with Bader charges (17 atoms, 240 k-points): 49 s on 4 vCPUs (Intel Xeon)."]}}